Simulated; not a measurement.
{"property": "local vibrational modes of a defect", "host": "bixbyite In₂O₃", "formula": "In2O3", "defect": "C on a site of O paired with a vacancy of O", "symbol": "C_O–v_O", "charge": "0", "space_group_of_the_host": "Ia-3", "series": ["Local modes of C on a site of O paired with another defect, in bixbyite In₂O₃", "Local modes of C_O–v_O in bixbyite In₂O₃, by charge", "Local modes of C_O–v_O(0) across hosts"], "method": "Every value is calculated by DFT, and not measured, in the plane-wave PAW program VASP 6.6.1, and is in the meta-GGA r²SCAN unless it's under another method's name. The cell has 80 sites, on the lattice of r²SCAN in our DFT code, with one mean-value k-point, a cutoff of 500 eV and the PAW files C_GW_new, In_d and O_GW_new. Each run began with a rough one in PBEsol. The form and spin that it starts from were the lowest at this charge in HSE06, in a search of many sites, shapes and spins in our DFT code, on an earlier build, in which this charge is stable for some Fermi levels. That leaves out states whose carrier spreads into the host's bands. Such a search misses a lower form in about 4% of cases. r²SCAN relaxed that start, and moved the light atom (C#1) by ±0.02 Å along three axes. The other force constants began as the perfect supercell's in r²SCAN, with guessed springs for new bonds. Those that a local mode needs were then calculated, by further moves along it, until at least 95% of it lay along calculated moves. That analysis is by our own code. To compare methods, the screened hybrid HSE06 and the GGAs PBEsol and RPBE were each set to relax the defect in that cell, and to move it there along the highest of those modes, up to three (only the highest of a degenerate set), allowing for a small change in their shape. All keep that one lattice. Each method's own would change its values. There is no dispersion term, spin–orbit coupling, temperature or zero-point expansion of the lattice.", "lab_check": "For modes of heavier atoms, r²SCAN passed a check against 45 measured lines in semiconductors, with none in an oxide. It found no mode for one. Its harmonic values of the rest were 2.0% off on average and 9% at worst, and its changes between defects in one host were 8% off, with the right sign in 269 of the 270 that were over 3%. HSE06 was about 2% off, and PBEsol and RPBE 3 to 4% too low. Over both H and heavier atoms, 45 isotope shifts were 4.6% off. Most of the measured lines were read in abstracts, reviews and tables, and no mode in a gap of the host's bands was among them.", "known_error": "In 95 defects in oxides, nitrides and other crystals with wide gaps, a cell of about twice this size changed local modes by 0.5% on average and 2.6% at most, but for one that relaxed otherwise. A 2×2×2 k-mesh changed those of about 120 defects by 0.2% on average and 3% at most. Harder PAW files at 950 eV changed 115 defects' modes by 0.5% on average and 7% at most. Moving every atom changed three defects' by at most 0.2%. A mode near a band's edge can count as local in one cell and not in another, and one can be missed if it's weakly localised, above all in a gap, or if it lies mostly on a displaced neighbour. Under 1,000 cm⁻¹ HSE06's values, which come from its forces, are now and then rough. ", "definitions": "A local mode here lies outside the perfect crystal's phonon bands (over 1% above their top, or in a gap and 2.5% clear of them), and has at least 30% of its kinetic energy on the light atoms and their neighbours. The defect's other atoms may have modes of their own, which are given apart, and only where they were calculated and lie over 2% above the bands. The point group is that of the atoms within about 3 Å of the defect, to 0.05 Å. Modes that it makes degenerate are given as one, at their mean, since the cell's shape and its k-points can split them, and can lower the point group too. Wavenumbers are harmonic unless they're called anharmonic, and are for each element's commonest isotope. Whether a mode shows in infrared absorption or Raman scattering isn't calculated. A light atom's force constants and own wavenumbers are with every other atom held, along its three principal axes, and aren't lines of a spectrum. Its quartiles are those of the wavenumbers among which its kinetic energy along that axis is shared once all atoms move. Inside the host's bands these are rough, since they rest mostly on the perfect crystal's force constants, and are no sharp lines. A small v is a vacancy.", "notes": ["The perfect host's force constants were calculated with the PAW file In_d_GW in place of In_d.", "The calculated moves show that the defect has a further mode above the host's bands. It has no value here, as it lies mostly on other atoms, or wasn't calculated in full."], "structure_in_r²SCAN": {"shape": "One C lies on a 4-fold site of O, with 4 In at 2.11 to 2.21 Å. A 4-fold site of O is empty, 2.57 Å from the C.", "point_group": "C1", "atoms_Å": {"C#1": "0.000 0.000 0.000", "In#2": "1.278 -0.864 1.436", "In#3": "0.927 1.432 -1.245", "In#4": "-1.117 -1.107 -1.485", "In#5": "-1.134 1.358 1.319"}, "largest_force_left_eV/Å": 0.003}, "electrons_in_r²SCAN": {"net_spin_μB": 0, "least_gap_within_one_spin_at_the_k_point_eV": 1.17, "energies_of_other_net_spins_above_it_unrelaxed_eV": {"2 μB": 1.17}}, "top_of_the_host's_phonon_bands_in_r²SCAN": "628 cm⁻¹, from the force constants of a perfect cell of 160 sites. Those lack the long-range field of the longest longitudinal optical waves, which may lie higher, or in a gap. Without that field a gap among the optical bands can also close, and a mode in it then isn't listed.", "local_modes": [{"r²SCAN_wavenumber_cm⁻¹": 742, "degeneracy": 1, "lies": "18% above the host's phonon bands", "shares_of_its_kinetic_energy": {"C#1": 0.92, "In#2": 0.02}, "moves_for_a_longest_of_1": {"C#1": "-0.30 0.20 -0.93"}, "changes_of_bonds_with_those_moves": {"C#1–In#2": 0.95, "C#1–In#3": -0.58, "C#1–In#4": -0.72, "C#1–In#5": 0.28}, "direction_of_C#1's_move": "22° from a ⟨100⟩ direction", "isotopes_in_r²SCAN": [{"change": "¹³C in place of ¹²C at C#1", "wavenumber_cm⁻¹": 715, "shift_cm⁻¹": -26.5}], "by_method_cm⁻¹": {"r²SCAN": 742, "HSE06": 751, "PBEsol": 720, "RPBE": 744}, "methods'_range_as_%_of_their_mean": 4.1}], "modes_above_the_bands_on_the_defect's_other_atoms": [{"r²SCAN_wavenumber_cm⁻¹": 652, "atom_with_the_largest_share": "C (26%), 0.0 Å from the nearest light atom, with In at 2.11 Å, In at 2.11 Å, In at 2.16 Å and In at 2.21 Å"}], "light_atoms_in_r²SCAN": [{"atom": "C#1", "neighbours_Å": {"In#2": 2.107, "In#3": 2.112, "In#4": 2.163, "In#5": 2.207}, "principal_axes": [{"axis": "0.31 -0.19 0.93", "force_constant_eV/Å²": 22.7, "own_wavenumber_cm⁻¹": 717, "quartiles_cm⁻¹": [740, 740, 740]}, {"axis": "0.22 0.97 0.12", "force_constant_eV/Å²": 15.9, "own_wavenumber_cm⁻¹": 600, "quartiles_cm⁻¹": [590, 650, 650]}, {"axis": "0.93 -0.16 -0.34", "force_constant_eV/Å²": 11.2, "own_wavenumber_cm⁻¹": 504, "quartiles_cm⁻¹": [500, 530, 550]}]}], "bonds_by_method_Å": {"mean from C#1 to In#2, In#3 and In#4": {"r²SCAN": 2.127, "HSE06": 2.123, "PBEsol": 2.127, "RPBE": 2.119}}, "host_crystal": {"primitive_cell_Å": ["5.0785 5.0785 5.0785", "5.0785 -5.0785 -5.0785", "-5.0785 5.0785 -5.0785"], "supercell_matrices": {"80 sites": [[1, 0, 1], [0, 1, 1], [-1, -1, 0]]}}, "run_times": ["r²SCAN relaxation, force constants and local modes, in VASP, in the small cell (79 atoms): 3,591 s on 16 vCPUs (Intel Xeon).", "HSE06 relaxation and displacements, in VASP, in the small cell (79 atoms): 1,945 s on 32 vCPUs (Intel Xeon).", "PBEsol relaxation and displacements, in VASP, in the small cell (79 atoms): 565 s on 16 vCPUs (AMD EPYC).", "RPBE relaxation and displacements, in VASP, in the small cell (79 atoms): 392 s on 16 vCPUs (AMD EPYC).", "r²SCAN single point at another spin, in VASP, in the small cell (79 atoms): 280 s on 16 vCPUs (AMD EPYC)."]}